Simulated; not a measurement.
{"reaction": "IrCl3 + HCOOH → Ir(HCOO)Cl2 + HCl", "what": "Protolysis in the gas: the HCOO of HCOOH takes the place of Cl on Ir, and that leaves with its H.", "abbreviations": {"HCOO": "formate"}, "about": "One reaction of two uncharged molecules in the gas. The first is a precursor for atomic layer or chemical vapour deposition, a fragment of one or the product of its earlier exchanges, and the other a co-reactant, etchant, by-product or radical that it may meet. Such reactions run where doses overlap, and are only analogues of those on a surface. The reaction was listed by rule, so the same pair may react faster in another way, and its molecules may never have been made. Each is taken as a monomer, though some, such as BH3 and many of Al's, dimerise. Formulas show which atoms are joined, and no multiple bonds.", "method": {"program": "PySCF 2.15.1, in Gaussian basis sets with density fitting. Elements beyond Kr have scalar-relativistic core potentials, and lighter ones no relativity.", "search": "The learned potential OrbMol-v2 searched each molecule's shapes, conformers and spins. It sought the path from random guesses with the bonds half made, and by drawing the free molecules together, and followed each saddle down on both sides. Isomers of one complex are taken to interconvert freely.", "structures": "The lowest few forms of each molecule and the lowest path's saddles were relaxed in ωB97X-D3(BJ), in def2-TZVP with def2-SVP on C and H. So were that path's intermediates, and the reactants' complex and the deepest one where the potential binds them by over 34 kJ/mol, in one whole spin. That functional also gave the harmonic vibrations (by finite differences), the dipoles, the Mayer bond orders and the Hirshfeld charges, whose free atoms are spherical, spin-restricted Hartree–Fock ones.", "energies": "Single points on those structures in def2-TZVPD, with no counterpoise correction. ωB97M-V is the main method, and each molecule has the spin that is lowest in it. Open shells are unrestricted, and so is a singlet saddle, pair's complex or molecule with a partly filled d shell, where ωB97X-D3(BJ) finds that lower. Those states were tested for stability only in that functional, from which the others start. The d⁰ molecules of Cr, Ru and Os were tested too, unless a doubt says otherwise, but are taken as open shells only where all four functionals prefer that by 8 kJ/mol or more, since exact exchange favours it. Other singlet molecules are restricted and untested. r²SCAN has no exact exchange, and usually puts barriers too low. Spin–orbit coupling is left out, but for the levels of free O, OH and halogen atoms, which are from separate first-order PBE0 runs in our DFT code.", "CCSD(T)": "On restricted Hartree–Fock orbitals with a frozen core, in def2-TZVPP, plus MP2's change on going to def2-QZVPP. It isn't extrapolated to a complete basis. Transition metals' outer s and p shells, and the d shells of Ga to Br and In to I, are correlated in these valence bases with no counterpoise correction, which overbinds their saddles and complexes (by up to 26 kJ/mol, or 39%, in a few tests in MP2).", "thermal_terms": "Ideal gases at 1 bar, of rigid rotors with unscaled harmonic vibrations, each in one conformer. The entropy of modes under about 100 cm⁻¹ is damped by Grimme's formula. All the methods share these terms.", "rates": "Transition-state theory from the free reactants over each saddle, with Eckart's tunnelling. That is in series with their meeting, as hard spheres 5 Å across, and with the products' parting, by detailed balance with such a meeting (or for a single product, with its falling apart at kT/h). They're forward rates, in the limit of high pressure, with any complex in a steady state. An error of 10 kJ/mol changes one eightfold at 300 °C. The shared entropies' error can be tenfold too, and isn't in the spread."}, "known_errors": ["Against measurements on small molecules, ωB97M-V missed three of our five marks. Its reaction enthalpies are off by 7 kJ/mol on average (8%) in 27 cases with no transition metal, which passed, and by 20 (24%) in 14 with one, which missed. Its 16 rates of abstraction are off threefold on average, which passed. Its 12 other rates are off twentyfold, and their changes between like cases by 106%, which missed. The worst are its only two of transition metals: Ti(NMe2)4 with NH3 is ten million times too slow, for no known reason, and Fe(CO)4 with H2, which changes spin, 20,000 times too fast. Its 20 activation energies are off by 7 kJ/mol (42%), which missed. In that order CCSD(T), which lacks that Ti case, is off by 6%, 16%, elevenfold, eightfold and 21%. Four more cases have no calculated rate. Nearly all the rates are of silanes and germanes, and none is of Mo, W, Ru, Rh or Ir, nor of an exchange between centres, a silylation, an addition to an oxo or a transfer of O.", "In 47 random cases with a rate, most of them small, a separate search from other random starts gave one over ten times higher in 1 (2%), by 300,000 times, and over ten times lower in 2.", "DFT refines only the potential's lowest saddle for a stage, unless that fails. "], "molecules": {"IrCl3": {"spin": "triplet", "other_spins_over_it_kJ_mol": {"singlet": {"ωB97M-V": 14.1, "PW6B95-D3(BJ)": 18.3, "PBE0-D3(BJ)": 24.4, "r²SCAN-D4": 32.8}}, "reacting_bonds": ["Ir–Cl 2.18 Å, order 1.14"], "charges_e": ["Ir +0.28"], "dipole_D": 1.08, "symmetry_number": 2}, "HCOOH": {"spin": "singlet", "reacting_bonds": ["H–O 0.97 Å, order 0.95"], "dipole_D": 1.52, "symmetry_number": 1}, "Ir(HCOO)Cl2": {"spin": "triplet", "other_spins_over_it_kJ_mol": {"singlet, as one determinant that mixes spins (⟨S²⟩ is 1.00 in ωB97M-V), so the pure spin's gap can be twice this": {"ωB97M-V": 29.8, "PW6B95-D3(BJ)": 26.4, "PBE0-D3(BJ)": 28.6, "r²SCAN-D4": 32.2}}, "reacting_bonds": ["Ir–O 2.08 Å, order 0.52; summed over that group's 2 donor atoms, 1.05"], "charges_e": ["Ir +0.33"], "dipole_D": 3.21, "symmetry_number": 2}, "HCl": {"spin": "singlet", "reacting_bonds": ["H–Cl 1.28 Å, order 0.99"], "dipole_D": 1.26, "symmetry_number": 1}}, "reaction_enthalpy_at_298_K_kJ_mol": {"ωB97M-V": -28.9, "PW6B95-D3(BJ)": -20.9, "PBE0-D3(BJ)": -18.5, "r²SCAN-D4": -30.0, "CCSD(T)": -25.8, "range": "11.5 kJ/mol, 46% of their mean size", "signs": "agree"}, "of_which_zero_point_kJ_mol": -9.9, "reaction_entropy_at_298_K_J_mol_K": -39.9, "ωB97M-V_reaction_free_energy_at_1_bar_kJ_mol": {"100 °C": -14.2, "200 °C": -10.6, "300 °C": -7.3, "400 °C": -4.1}, "paths": [{"whole_spin": "triplet", "tries": 240, "path": "The lowest found. A lower one may exist.", "stages": [{"saddle_between": "the reactants' complex and the products' complex, by descents in DFT", "imaginary_mode_cm-1": "131i", "enthalpy_over_the_free_reactants_at_298_K_kJ_mol": {"ωB97M-V": -19.3, "PW6B95-D3(BJ)": -4.5, "PBE0-D3(BJ)": -7.4, "r²SCAN-D4": -14.6, "CCSD(T)": -1.6, "range": "17.7 kJ/mol, 187% of their mean size", "signs": "too near zero to tell"}, "of_which_zero_point_kJ_mol": -6.2, "entropy_at_298_K_J_mol_K": -174.9, "parting": ["Ir–Cl 2.47 Å, order 0.43", "H–O 1.80 Å, order 0.07"], "forming": ["Ir–O 2.04 Å, order 0.56; summed over that group's 2 donor atoms, 0.73", "H–Cl 1.32 Å, order 0.87"], "charge_on_the_first_reactants_atoms_e": 0.08, "spin_on_them": 1.87, "structure_Å": "Ir 0.00 0.00 0.00; Cl 1.51 -1.45 0.72; Cl 1.00 1.70 1.48; Cl -1.05 -1.45 -1.31; O -1.11 1.50 -0.81; C -1.94 1.86 0.10; H -2.71 2.59 -0.19; O -1.87 1.41 1.26; H -0.24 1.87 1.88"}], "lowest_complexes_found": [{"what": "the reactants' complex", "enthalpy_over_the_free_reactants_at_298_K_kJ_mol": {"ωB97M-V": -124.8, "PW6B95-D3(BJ)": -109.1, "PBE0-D3(BJ)": -115.6, "r²SCAN-D4": -113.6, "range": "15.7 kJ/mol, 14% of their mean size", "signs": "agree"}, "entropy_at_298_K_J_mol_K": -174.3, "parting": ["Ir–Cl 2.30 Å, order 0.79", "H–O 1.01 Å, order 0.82"], "forming": ["Ir–O 2.10 Å, order 0.39", "H–Cl 1.93 Å, order 0.23"], "charge_on_the_first_reactants_atoms_e": -0.18, "spin_on_them": 1.96}]}], "rates": {"°C": [100, 200, 300, 400], "log10_rate_constant_cm3_per_molecule_and_s": {"ωB97M-V": [-12.8, -13.2, -13.4, -13.5], "PW6B95-D3(BJ)": [-14.9, -14.8, -14.7, -14.6], "PBE0-D3(BJ)": [-14.5, -14.5, -14.5, -14.4], "r²SCAN-D4": [-13.5, -13.7, -13.8, -13.9], "CCSD(T)": [-15.4, -15.2, -15.0, -14.9], "range": [2.6, 2.0, 1.6, 1.4]}, "ωB97M-V_log10_chance_per_collision": [-3.4, -3.8, -4.0, -4.2], "ωB97M-V_limited_at_300_°C_by": "a saddle", "ωB97M-V_tunnelling_factor_at_the_highest_saddle": [1.0, 1.0, 1.0, 1.0]}, "doubts": ["An open 5d shell has strong spin–orbit coupling, which is left out, and can move these energies by tens of kJ/mol.", "Some of these results are doubtful; see the notes after them."], "notes_on_the_results": {"doubts": ["CCSD(T) is unsure for Ir(HCOO)Cl2, whose T1 diagnostic is 0.047.", "Its highest saddle lies below the free reactants in electronic energy, where transition-state theory overstates the rate. No barrier was sought on the way into the complex before it."]}, "run_times": ["search over shapes, conformers and spins, with the learned potential OrbMol-v2, 4 runs (2 to 7 atoms): 10 to 61 s each on 4 vCPUs (AMD EPYC, Intel Xeon).", "ωB97X-D3(BJ) relaxations and vibrations, and single points in four functionals, in PySCF, 2 runs (4 to 7 atoms): 2,136 to 3,286 s each on 16 vCPUs (AMD EPYC).", "ωB97X-D3(BJ) relaxations and vibrations, and single points in four functionals, in PySCF, 2 runs (2 to 5 atoms): 8 to 63 s each on 4 vCPUs (AMD EPYC).", "search for a reaction's path, with the learned potential OrbMol-v2, 2 runs (9 atoms): 215 to 217 s each on 16 vCPUs (Intel Xeon).", "ωB97X-D3(BJ) saddle search and vibrations, and single points in four functionals, in PySCF (9 atoms): 2,794 s on 8 vCPUs (AMD EPYC).", "ωB97X-D3(BJ) relaxation of a complex, its vibrations, and single points in four functionals, in PySCF (9 atoms): 1,846 s on 8 vCPUs (AMD EPYC).", "CCSD(T) in a triple-zeta basis, and MP2 in that and a quadruple-zeta one, in PySCF (9 atoms): 12,167 s on 32 vCPUs (AMD EPYC).", "CCSD(T) in a triple-zeta basis, and MP2 in that and a quadruple-zeta one, in PySCF (4 atoms): 628 s on 8 vCPUs (AMD EPYC).", "CCSD(T) in a triple-zeta basis, and MP2 in that and a quadruple-zeta one, in PySCF, 2 runs (2 to 5 atoms): 4 to 26 s each on 4 vCPUs (AMD EPYC).", "CCSD(T) in a triple-zeta basis, and MP2 in that and a quadruple-zeta one, in PySCF (7 atoms): 2,903 s on 16 vCPUs (AMD EPYC)."]}